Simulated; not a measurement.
{"series": "Ordered monolayers: R = 1H,1H,2H,2H-perfluorohexyl; bare Ir(111); 3.14 molecules per nm²", "what_changes": "the head", "about": "These values are gathered from the members' own records, and the series may have further members that aren't given here. A pair of members is compared in the methods that have both. The methods disagree on it if two put it in opposite orders, each by more than any stated margin, and it's otherwise too close to tell if one is within that margin. Signs are counted likewise. A percentage is null where the mean size is within the margin. Agreement between methods doesn't show that they're right.", "quantities": [{"quantity": "the energy of the equation, per molecule, in eV"}, {"quantity": "the change of work function, in eV", "methods_and_checks": ["Plane-wave PAW DFT in VASP 6.6.1, at 0 K with no vibrations. rev-vdW-DF2 relaxed the structures, and r²SCAN+rVV10, optB88-vdW and BEEF-vdW are single points on those. These calculations missed our marks against measured monolayers, as their changes of work function are off by 69 to 87%, mostly too negative, and their energies are unchecked. A second, harder search of 55 random layers found a packing over 0.1 eV lower for 3 of them, by up to 0.3 eV (16%). It moved their changes of work function, which depend strongly on the packing, by about 0.14 eV (12%) on average, and by up to 1.6 eV."], "members": [{"member": "R–COOH → RCOO* + ½ H₂", "rev-vdW-DF2": 0.05, "r²SCAN+rVV10": 0.07, "optB88-vdW": 0.11, "BEEF-vdW": 0.21}, {"member": "R–PO(OH)₂ → RPO₃H* + ½ H₂", "rev-vdW-DF2": -0.35, "r²SCAN+rVV10": -0.31, "optB88-vdW": -0.29, "BEEF-vdW": -0.18}, {"member": "R–SH → RS* + ½ H₂", "rev-vdW-DF2": -0.54, "r²SCAN+rVV10": -0.52, "optB88-vdW": -0.5, "BEEF-vdW": -0.39}], "agreement": {"margin": 0.3, "all methods": {"on_each_member's_sign": {"agree": 1, "disagree": 0, "too_close_to_tell": 2}, "on_each_pair's_order": {"agree": 2, "disagree": 0, "too_close_to_tell": 1}}, "r²SCAN+rVV10 against rev-vdW-DF2": {"on_each_member's_sign": {"agree": 2, "disagree": 0, "too_close_to_tell": 1}, "on_each_pair's_order": {"agree": 2, "disagree": 0, "too_close_to_tell": 1}, "mean_difference": 0.0267, "mean_absolute_difference_as_percent_of_the_mean_size": 8.5, "mean_absolute_difference_in_changes_between_members_as_percent_of_their_mean_size": 3.4}, "optB88-vdW against rev-vdW-DF2": {"on_each_member's_sign": {"agree": 1, "disagree": 0, "too_close_to_tell": 2}, "on_each_pair's_order": {"agree": 2, "disagree": 0, "too_close_to_tell": 1}, "mean_difference": 0.0533, "mean_absolute_difference_as_percent_of_the_mean_size": 17.0, "mean_absolute_difference_in_changes_between_members_as_percent_of_their_mean_size": 3.4}, "BEEF-vdW against rev-vdW-DF2": {"on_each_member's_sign": {"agree": 1, "disagree": 0, "too_close_to_tell": 2}, "on_each_pair's_order": {"agree": 2, "disagree": 0, "too_close_to_tell": 1}, "mean_difference": 0.16, "mean_absolute_difference_as_percent_of_the_mean_size": 51.1, "mean_absolute_difference_in_changes_between_members_as_percent_of_their_mean_size": 3.4}}}]}